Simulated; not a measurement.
{"material": "Fm-3m Cs₂TeCl₆(110) on Fddd Sc₂Se₃(001)", "family": "junctions of semiconductors and insulators", "design": {"substrate": "Sc2Se3", "film": "Cs2TeCl6", "fit": 1}, "method": "One abrupt interface between two stoichiometric slabs in vacuum, at 0 K, with the film strained to the substrate. Indices are on the axes of each space group's standard setting. Each crystal was relaxed beforehand in r²SCAN+rVV10 in VASP. The learned potential PET-MAD ranked its faces and endings, and with D3 chose the arrangement, and but for magnetic metals and some other magnets set the film's thinning and inner displacements and each slab's far face, which DFT holds as they are. r²SCAN+rVV10 in our DFT code (PAW, 480 eV, dipole correction) relaxed up to 6 Å on each side of the interface, and the same atoms of each slab alone, for up to three pairs of endings. The values are those of the pair with the highest work of separation less the cost of its two cuts, which is the potential's less what the bare slabs gain in DFT. Band edges are those of the unstrained bulk crystals in HSE06, plus any spin–orbit shift from r²SCAN in VASP, lined up by the atoms' potentials in each slab's middle, and followed to the interface along any field there.", "check_against_measurements": {"summary": "The valence offsets were compared with published measurements on 103 pairs, whatever face was measured, and the conduction offsets on 40, many of them derived from measured gaps. They were 0.91 and 0.93 eV off (root mean square). Half of the valence offsets were within 0.38 eV, but 19 missed by over 1 eV, and the worst by 3.9 eV. Sorted afterwards, those with a face that is said to be made neutral by a partly filled plane, or with a warning of a field, did no better than predicting no change, and those with a gap of over 6 eV were about 1.2 eV off. The work and the dipole are unchecked. About a fifth of the library was added after this comparison: most of its magnets, ordered alloys and semimetals, every crystal of over 24 atoms, and those with Pr, Nd or a noble gas.", "properties": {"valence offset": {"bar": "missed, with a mean error in a change of 0.92 eV, against a bar of 0.35 and 1.76 for predicting no change", "least_change_taken_as_resolved": "0.95 eV"}, "conduction offset": {"bar": "missed, with a mean error in a change of 0.70 eV, against a bar of 0.35 and 1.42 for predicting no change", "least_change_taken_as_resolved": "0.95 eV"}}}, "known_limit": "Our DFT code often warns that a k-mesh, which is shifted off Γ, lacks the crystal's symmetry. For 107 bulk crystals with that warning, the HSE06 gaps were within 0.1 eV of VASP's. Its effect on the slabs is untested.", "warnings": ["Nothing tests how far the two crystals would react in time, or whether this interface could be grown. Other faces, endings or oxygen contents can give very different values."], "caution": "Some of these results are doubtful; see the notes after them.", "substrate": {"formula": "Sc2Se3", "space_group": "Fddd", "lattice_lengths_A": [7.689, 10.84, 23.003], "face": "(001)", "cells_in_the_ending": 1, "outer_planes_before_relaxing": "ScSe₂, Sc₂Se₂ at 1.9 Å", "on_the_relaxed_bare_face": "each element's outermost atom lies at a depth of 0.0 Å for Se and 0.3 Å for Sc", "hse06_gap_eV": 1.25, "r2scan_rvv10_gap_without_spin_orbit_coupling_eV": 0.9, "spin_orbit_coupling_included": true, "bare_ionisation_energy_eV": 5.46, "bare_electron_affinity_eV": 4.21}, "film": {"formula": "Cs2TeCl6", "space_group": "Fm-3m", "lattice_lengths_A": [10.383, 10.383, 10.383], "face": "(110)", "cells_in_the_ending": 1, "outer_planes_before_relaxing": "Cl₂, Cs₂TeCl₂ at 1.8 Å (the cut goes through a plane of Cl₄, and leaves it partly filled, with Cl₂)", "on_the_relaxed_bare_face": "each element's outermost atom lies at a depth of 0.0 Å for Cl, 1.7 Å for Te and 1.8 Å for Cs", "note": "The lattice lengths are the unstrained crystal's, and the bare levels the strained film's.", "hse06_gap_eV": 3.19, "r2scan_rvv10_gap_without_spin_orbit_coupling_eV": 2.78, "spin_orbit_coupling_included": true, "bare_ionisation_energy_eV": 6.88, "bare_electron_affinity_eV": 3.69}, "fit": "1 cell of Cs₂TeCl₆(110) on 2 of Sc₂Se₃(001), with [1-10] along [100], in 83.3 Å² and 125 atoms; the film is strained by +4.7% and +4.4% in the plane and −2.2% along its normal", "values": {"valence_offset_eV": -2.44, "conduction_offset_eV": -0.5, "work_of_separation_J_per_m2": 0.34, "shortest_distance_across_A": 2.71, "interface_dipole_eV": -1.02, "alignment": "staggered (type II), with the lower conduction edge in Cs₂TeCl₆ and the higher valence edge in Sc₂Se₃"}, "standard_errors": {}, "definitions": {"valence_offset_eV": "The film's valence edge less the substrate's.", "conduction_offset_eV": "The film's conduction edge less the substrate's.", "work_of_separation_J_per_m2": "The energy to part the interface into two relaxed slabs, with the film still strained.", "shortest_distance_across_A": "The shortest distance between an atom of the substrate and one of the film.", "interface_dipole_eV": "How far joining raises the film's levels against the substrate's, from where a common vacuum level puts them."}, "search": ["the learned potential PET-MAD, with D3's dispersion, relaxed 32 placings, and has a work of separation of 0.41 J/m² for this one", "Sc₂Se₃ ends, before relaxing and in one cell of its face, in ScSe₂, Sc₂Se₂ at 1.9 Å", "Cs₂TeCl₆ ends, before relaxing and in one cell of its face, in Cl₂, Cs₂TeCl₂ at 1.8 Å (the cut goes through a plane of Cl₄, and leaves it partly filled, with Cl₂)"], "other_endings": [], "bonding": "shortest distance across 2.71 Å (Cl–Sc, the film's atom first); contacts within 1.17 times their covalent radii and 0.7 Å of both atoms' shortest: Cl–Sc 2.4 per nm² at 2.71 Å, Cs–Se 2.4 per nm² at 3.56 Å", "structure": {"cell_A": [[-4.448, 6.271, 0.0], [-8.842, -6.271, 0.0], [0.0, 0.0, 53.76]], "symbols": "Sc Se Se Sc Se Se Sc Se Se Sc Sc Se Se Sc Se Se Sc Se Se Sc Sc Se Se Sc Se Se Sc Se Se Sc Sc Se Se Sc Se Se Sc Se Se Sc Sc Se Se Sc Se Se Sc Se Se Sc Sc Se Se Sc Se Se Sc Se Se Sc Sc Se Se Sc Se Se Sc Se Se Sc Sc Se Se Sc Se Se Sc Se Se Sc Cl Cl Cs Cs Te Cl Cl Cl Cl Cl Cl Cs Cs Te Cl Cl Cl Cl Cl Cl Cs Cs Te Cl Cl Cl Cl Cl Cl Cs Cs Te Cl Cl Cl Cl Cl Cl Cs Cs Te Cl Cl Cl Cl", "substrate_atoms": 80, "positions_from_the_learned_potential_A": [[-11.07, -3.13, 6.9], [-8.99, -1.66, 6.53], [-4.3, 1.65, 6.53], [-7.75, -3.13, 8.39], [-1.09, 1.52, 8.54], [-12.2, -1.52, 8.54], [-9.97, 0.01, 8.4], [-4.42, 1.61, 10.35], [-8.87, -1.61, 10.35], [-2.23, 3.14, 10.44], [-5.55, 3.14, 12.3], [-3.33, 4.67, 12.32], [-9.96, -4.67, 12.32], [-0.0, 0.0, 14.18], [-8.84, -1.58, 14.21], [-4.45, 1.58, 14.21], [-2.22, 3.14, 14.23], [-9.92, -4.72, 16.09], [-3.37, 4.72, 16.09], [-5.55, 3.14, 16.12], [-6.64, -0.0, 18.05], [-4.47, 1.58, 18.07], [-8.82, -1.58, 18.07], [-3.32, 0.0, 19.93], [-3.35, 4.72, 19.96], [-1.1, 1.55, 19.96], [-5.55, 3.14, 19.99], [-8.86, -1.53, 21.84], [-4.43, 1.53, 21.84], [-6.64, -0.0, 21.87], [-3.32, 0.0, 23.8], [-1.13, 1.53, 23.79], [-12.17, -1.54, 23.78], [-2.24, 3.13, 25.74], [-4.43, 1.58, 25.69], [-8.84, -1.61, 25.59], [-4.47, 6.25, 25.75], [-12.04, -1.48, 27.6], [-1.15, 1.55, 27.55], [-3.33, 0.0, 27.56], [-4.42, -3.13, 6.9], [-2.35, -1.66, 6.53], [-10.95, 1.65, 6.53], [-5.55, 3.14, 8.39], [-7.74, 1.52, 8.54], [-5.56, -1.52, 8.54], [-3.32, 0.01, 8.4], [-6.62, -4.67, 10.35], [-6.67, 4.67, 10.35], [-4.42, -3.14, 10.44], [-7.74, -3.14, 12.3], [-5.53, -1.6, 12.32], [-7.76, 1.6, 12.32], [-6.65, 0.0, 14.18], [-6.65, 4.69, 14.21], [-6.64, -4.69, 14.21], [-8.87, 3.14, 14.23], [-7.72, 1.55, 16.09], [-5.57, -1.55, 16.09], [-7.74, -3.14, 16.12], [0.0, 0.0, 18.05], [-6.66, -4.69, 18.07], [-6.63, 4.69, 18.07], [-9.97, 0.0, 19.93], [-5.54, -1.55, 19.96], [-7.75, 1.55, 19.96], [-7.74, -3.14, 19.99], [-2.21, -1.53, 21.84], [-11.08, 1.53, 21.84], [-0.0, -0.0, 21.87], [-9.97, 0.0, 23.73], [-7.76, 1.54, 23.78], [-5.51, -1.53, 23.79], [-4.41, -3.12, 25.74], [-6.65, -4.66, 25.59], [-6.67, 4.69, 25.7], [-6.63, 0.02, 25.75], [-5.5, -1.55, 27.55], [-7.9, 1.48, 27.61], [-9.97, 0.01, 27.22], [-4.46, 1.59, 47.23], [-6.65, 4.69, 47.23], [-1.33, 1.43, 45.4], [-5.34, -1.41, 45.41], [-5.56, 3.15, 45.55], [-7.66, 1.68, 45.48], [-3.47, 4.63, 45.48], [-6.61, 4.63, 43.69], [-4.52, 1.67, 43.69], [-6.73, -4.58, 43.75], [-8.78, -1.66, 43.75], [-7.79, 1.57, 41.91], [-12.17, -1.53, 41.91], [-7.75, -3.12, 41.91], [-9.86, -4.59, 41.91], [-5.65, -1.65, 41.92], [-8.84, -1.61, 40.15], [-6.67, -4.62, 40.15], [-4.47, 1.65, 40.09], [-6.64, 4.65, 40.09], [-1.14, 1.57, 38.33], [-5.52, -1.53, 38.33], [-5.56, 3.15, 38.32], [-7.66, 1.68, 38.33], [-3.46, 4.63, 38.33], [-6.64, 4.66, 36.56], [-4.47, 1.65, 36.56], [-6.67, -4.62, 36.5], [-8.84, -1.62, 36.5], [-7.85, 1.52, 34.88], [-12.1, -1.49, 34.87], [-7.75, -3.12, 34.73], [-9.85, -4.61, 34.72], [-5.66, -1.62, 34.72], [-8.8, -1.64, 32.88], [-6.7, -4.6, 32.88], [-4.55, 1.74, 32.96], [-6.55, 4.54, 32.96], [-9.96, -4.69, 31.16], [-5.53, -1.55, 31.15], [-5.55, 3.14, 31.22], [-7.61, 1.68, 31.39], [-3.5, 4.61, 31.39], [-2.33, -1.38, 29.51], [-4.32, 1.39, 29.51]], "relaxed_positions_A": [[-11.07, -3.13, 6.9], [-8.99, -1.66, 6.53], [-4.3, 1.65, 6.53], [-7.75, -3.13, 8.39], [-1.09, 1.52, 8.54], [-12.2, -1.52, 8.54], [-9.97, 0.01, 8.4], [-4.42, 1.61, 10.35], [-8.87, -1.61, 10.35], [-2.23, 3.14, 10.44], [-5.55, 3.14, 12.3], [-3.33, 4.67, 12.32], [-9.96, -4.67, 12.32], [0.0, 0.0, 14.18], [-8.84, -1.58, 14.21], [-4.45, 1.58, 14.21], [-2.22, 3.14, 14.23], [-9.92, -4.72, 16.09], [-3.37, 4.72, 16.09], [-5.55, 3.14, 16.12], [-6.64, 0.0, 18.05], [-4.47, 1.58, 18.07], [-8.82, -1.58, 18.07], [-3.32, 0.0, 19.93], [-3.35, 4.72, 19.96], [-1.1, 1.55, 19.96], [-5.55, 3.14, 19.99], [-8.86, -1.53, 21.84], [-4.43, 1.53, 21.84], [-6.64, 0.0, 21.87], [-3.32, 0.0, 23.77], [-1.12, 1.52, 23.83], [-12.18, -1.54, 23.81], [-2.23, 3.14, 25.74], [-4.42, 1.58, 25.71], [-8.84, -1.61, 25.6], [-4.45, 6.25, 25.76], [-12.03, -1.48, 27.64], [-1.17, 1.54, 27.58], [-3.32, 0.0, 27.5], [-4.42, -3.13, 6.9], [-2.35, -1.66, 6.53], [-10.95, 1.65, 6.53], [-5.55, 3.14, 8.39], [-7.74, 1.52, 8.54], [-5.56, -1.52, 8.54], [-3.32, 0.01, 8.4], [-6.62, -4.67, 10.35], [-6.67, 4.67, 10.35], [-4.42, -3.14, 10.44], [-7.74, -3.14, 12.3], [-5.53, -1.6, 12.32], [-7.76, 1.6, 12.32], [-6.65, 0.0, 14.18], [-6.65, 4.69, 14.21], [-6.64, -4.69, 14.21], [-8.87, 3.14, 14.23], [-7.72, 1.55, 16.09], [-5.57, -1.55, 16.09], [-7.74, -3.14, 16.12], [0.0, 0.0, 18.05], [-6.66, -4.69, 18.07], [-6.63, 4.69, 18.07], [-9.97, 0.0, 19.93], [-5.54, -1.55, 19.96], [-7.75, 1.55, 19.96], [-7.74, -3.14, 19.99], [-2.21, -1.53, 21.84], [-11.08, 1.53, 21.84], [0.0, 0.0, 21.87], [-9.97, 0.0, 23.71], [-7.76, 1.54, 23.81], [-5.52, -1.52, 23.83], [-4.41, -3.13, 25.74], [-6.65, -4.66, 25.6], [-6.67, 4.7, 25.71], [-6.64, 0.02, 25.76], [-5.47, -1.54, 27.58], [-7.91, 1.48, 27.64], [-9.97, 0.0, 27.23], [-4.46, 1.59, 47.26], [-6.64, 4.69, 47.26], [-1.33, 1.43, 45.44], [-5.33, -1.41, 45.44], [-5.56, 3.14, 45.58], [-7.66, 1.68, 45.51], [-3.47, 4.62, 45.51], [-6.61, 4.62, 43.73], [-4.51, 1.67, 43.72], [-6.73, -4.59, 43.78], [-8.78, -1.66, 43.78], [-7.78, 1.56, 41.95], [-12.17, -1.54, 41.95], [-7.75, -3.12, 41.95], [-9.86, -4.59, 41.95], [-5.65, -1.65, 41.95], [-8.83, -1.62, 40.18], [-6.66, -4.62, 40.18], [-4.47, 1.64, 40.12], [-6.64, 4.65, 40.12], [-1.14, 1.56, 38.36], [-5.52, -1.54, 38.36], [-5.55, 3.15, 38.36], [-7.66, 1.68, 38.36], [-3.45, 4.62, 38.36], [-6.64, 4.65, 36.59], [-4.47, 1.65, 36.59], [-6.67, -4.63, 36.53], [-8.83, -1.62, 36.53], [-7.83, 1.53, 34.81], [-12.12, -1.51, 34.81], [-7.75, -3.12, 34.74], [-9.84, -4.62, 34.77], [-5.67, -1.63, 34.77], [-8.8, -1.65, 32.94], [-6.7, -4.59, 32.94], [-4.55, 1.74, 33.0], [-6.55, 4.55, 33.0], [-10.01, -4.73, 31.14], [-5.48, -1.52, 31.14], [-5.55, 3.14, 31.21], [-7.61, 1.68, 31.37], [-3.49, 4.61, 31.37], [-2.32, -1.41, 29.57], [-4.34, 1.42, 29.57]], "largest_force_eV_per_A": 0.06}, "notes_on_the_results": {"warnings": ["Cs₂TeCl₆'s bare levels, and so the dipole, are those of its partly filled plane, and may be far from a real surface's. So may the line-up, where the crystals hardly bond."]}, "run_times": ["structure search with the learned potential PET-MAD and D3 (125 atoms): 278 s on 16 vCPUs (Intel Xeon).", "r²SCAN+rVV10 potentials and edges of a bulk crystal in our DFT code, 2 runs (9 to 20 atoms): 7 to 9 s each on 16 vCPUs (AMD EPYC).", "HSE06 band edges of a bulk crystal in our DFT code (20 atoms): 35 s on 60 vCPUs (AMD EPYC).", "HSE06 band edges of a bulk crystal in our DFT code (9 atoms): 10 s on 16 vCPUs (AMD EPYC).", "r²SCAN+rVV10 relaxation of a slab in our DFT code, 3 runs (45 to 125 atoms): 24 to 321 s each on 16 vCPUs (AMD EPYC).", "r²SCAN+rVV10 single point of a slab in our DFT code, 3 runs (45 to 125 atoms): 18 to 130 s each on 16 vCPUs (AMD EPYC)."]}